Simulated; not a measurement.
{"formula": "Sr2IrSi2", "space_group": "C2/m", "property": "Bader charges", "method": {"name": "r²SCAN, with Bader's analysis of the density", "program": "our DFT code", "known_error": "In our tests on over 100 crystals, our DFT code's and VASP's mean charges of an element differed by 0.01 e in the median, and by about 0.3 e at most, in perchlorates, where our DFT code's match a calculation with all the electrons."}, "notes": ["Sites are numbered by element in the order of the structure's list, and are given only where an element's atoms differ by 0.05 e or more.", "A Bader charge is not an oxidation state: in a salt it's usually smaller, and in an alloy it also counts how the atoms share the space.", "Our own script averages the atoms' charges, and gives any maximum of the density on a bond between two like atoms of a non-metal or metalloid to those atoms.", "Electrons between the atoms, as in an electride, count as an atom's unless the density has a maximum there.", "The values leave out spin–orbit coupling."], "values": {"mean_charges_e": {"Sr": 1.3, "Ir": -1.81, "Si": -0.39}, "charges_of_unlike_sites_e": {"Sr1": 1.33, "Sr2": 1.26, "Si1": 0.29, "Si2": -1.07}, "mean_basin_volumes_Å3": {"Sr": 20.3, "Ir": 28.2, "Si": 25.3}}, "structure": {"cell": {"a": 12.131, "b": 4.332, "c": 10.649, "beta": 121.36}, "sites": [["Sr", "4i", 0.0089, 0, 0.1696], ["Sr", "4i", 0.1812, 0, 0.6008], ["Ir", "4i", 0.2835, 0, 0.1277], ["Si", "4i", 0.3192, 0, 0.9295], ["Si", "4i", 0.5096, 0, 0.6272]], "relaxed_in": "r²SCAN", "starting_structure": "a guess, made by putting other elements into a known structure and scaling its cell"}, "ground_state": {"method": "r²SCAN", "program": "our DFT code", "energy_above_hull_meV_per_atom": 91, "magnetic_order": "none"}, "run_times": {"this_property": ["Our DFT code, r²SCAN single point with Bader charges (10 atoms, 400 k-points): 9 s on 16 vCPUs (AMD EPYC)."]}}